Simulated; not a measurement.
{"material": "P-4m2 Ga₂AsP(100) [zincblende (110)] on R-3m Ca₂PI(10-11)", "family": "junctions of semiconductors and insulators", "design": {"substrate": "Ca2PI", "film": "Ga2AsP", "fit": 1}, "method": "One abrupt interface between two stoichiometric slabs in vacuum, at 0 K, with the film strained to the substrate. Indices are on the axes of each space group's standard setting. Each crystal was relaxed beforehand in r²SCAN+rVV10 in VASP. The learned potential PET-MAD ranked its faces and endings, and with D3 chose the arrangement, and but for magnetic metals and some other magnets set the film's thinning and inner displacements and each slab's far face, which DFT holds as they are. r²SCAN+rVV10 in our DFT code (PAW, 480 eV, dipole correction) relaxed up to 6 Å on each side of the interface, and the same atoms of each slab alone, for up to three pairs of endings. The values are those of the pair with the highest work of separation less the cost of its two cuts, which is the potential's less what the bare slabs gain in DFT. Band edges are those of the unstrained bulk crystals in HSE06, plus any spin–orbit shift from r²SCAN in VASP, lined up by the atoms' potentials in each slab's middle, and followed to the interface along any field there.", "check_against_measurements": {"summary": "The valence offsets were compared with published measurements on 103 pairs, whatever face was measured, and the conduction offsets on 40, many of them derived from measured gaps. They were 0.91 and 0.93 eV off (root mean square). Half of the valence offsets were within 0.38 eV, but 19 missed by over 1 eV, and the worst by 3.9 eV. Sorted afterwards, those with a face that is said to be made neutral by a partly filled plane, or with a warning of a field, did no better than predicting no change, and those with a gap of over 6 eV were about 1.2 eV off. The work and the dipole are unchecked. About a fifth of the library was added after this comparison: most of its magnets, ordered alloys and semimetals, every crystal of over 24 atoms, and those with Pr, Nd or a noble gas.", "properties": {"valence offset": {"bar": "missed, with a mean error in a change of 0.92 eV, against a bar of 0.35 and 1.76 for predicting no change", "least_change_taken_as_resolved": "0.95 eV"}, "conduction offset": {"bar": "missed, with a mean error in a change of 0.70 eV, against a bar of 0.35 and 1.42 for predicting no change", "least_change_taken_as_resolved": "0.95 eV"}}}, "known_limit": "Our DFT code often warns that a k-mesh, which is shifted off Γ, lacks the crystal's symmetry. For 107 bulk crystals with that warning, the HSE06 gaps were within 0.1 eV of VASP's. Its effect on the slabs is untested.", "warnings": ["Under this face, Ga₂AsP's ordered cell has planes with unlike shares of As and P, where a random alloy's are alike. So its bare levels and the values belong to this ordering and ending, and needn't be the alloy's.", "Ga₂AsP is a small ordered cell, which stands for a crystal whose mixed atoms are usually disordered. Its gap and band edges may differ from a random one's by a few tenths of an eV.", "Nothing tests how far the two crystals would react in time, or whether this interface could be grown. Other faces, endings or oxygen contents can give very different values."], "caution": "Some of these results are doubtful; see the notes after them.", "substrate": {"formula": "Ca2PI", "space_group": "R-3m", "lattice_lengths_A": [4.289, 4.289, 22.14], "face": "(10-11)", "cells_in_the_ending": 2, "outer_planes_before_relaxing": "I, Ca₂ at 0.8 Å, P₂ at 1.8 Å, Ca₂ at 2.8 Å", "on_the_relaxed_bare_face": "each element's outermost atom lies at a depth of 0.0 Å for I, 1.1 Å for Ca and 1.8 Å for P", "hse06_gap_eV": 2.32, "r2scan_rvv10_gap_without_spin_orbit_coupling_eV": 1.91, "spin_orbit_coupling_included": true, "bare_ionisation_energy_eV": 4.54, "bare_electron_affinity_eV": 2.21}, "film": {"formula": "Ga2AsP", "space_group": "P-4m2", "lattice_lengths_A": [3.912, 3.912, 5.561], "face": "(100)", "cells_in_the_ending": 1, "outer_planes_before_relaxing": "GaP, GaAs at 2.0 Å", "on_the_relaxed_bare_face": "each element's outermost atom lies at a depth of 0.0 Å for P, 0.6 Å for Ga and 2.1 Å for As", "note": "The lattice lengths are the unstrained crystal's, and the bare levels the strained film's.", "hse06_gap_eV": 1.76, "r2scan_rvv10_gap_without_spin_orbit_coupling_eV": 1.45, "spin_orbit_coupling_included": true, "bare_ionisation_energy_eV": 5.37, "bare_electron_affinity_eV": 3.61}, "fit": "6 cells of Ga₂AsP(100) on 4 of Ca₂PI(10-11), with [010] along [01-1-1], in 128.4 Å² and 224 atoms; the film is strained by +1.7% and −3.3% in the plane and +0.6% along its normal", "values": {"valence_offset_eV": 0.19, "conduction_offset_eV": -0.37, "work_of_separation_J_per_m2": 0.48, "shortest_distance_across_A": 2.27, "interface_dipole_eV": 1.03, "alignment": "straddling (type I), with the lower conduction edge in Ga₂AsP and the higher valence edge in Ga₂AsP"}, "standard_errors": {}, "definitions": {"valence_offset_eV": "The film's valence edge less the substrate's.", "conduction_offset_eV": "The film's conduction edge less the substrate's.", "work_of_separation_J_per_m2": "The energy to part the interface into two relaxed slabs, with the film still strained.", "shortest_distance_across_A": "The shortest distance between an atom of the substrate and one of the film.", "interface_dipole_eV": "How far joining raises the film's levels against the substrate's, from where a common vacuum level puts them."}, "search": ["the learned potential PET-MAD, with D3's dispersion, relaxed 32 placings of 2 pairs of endings, and has a work of separation of 0.49 J/m² for this one", "Ca₂PI(10-11) is made neutral by a partly filled outer plane, and ends, before relaxing and in 2 cells of its face, in I, Ca₂ at 0.8 Å, P₂ at 1.8 Å, Ca₂ at 2.8 Å", "Ga₂AsP ends, before relaxing and in one cell of its face, in GaP, GaAs at 2.0 Å", "Ga₂AsP's indices are on its ordered cell's axes, and its (100) is the (110) face of its parent zincblende"], "other_endings": ["in the same DFT with Ga₂AsP ending in GaAs, GaP at 2.0 Å, which ranks 0.10 J/m² behind: valence offset −0.60 eV, conduction offset −1.16 eV, dipole +0.24 eV and work of separation 0.38 J/m², with a bare ionisation energy of 5.37 eV for Ga₂AsP and Ga–I nearest across (its joined cell's furthest atom, of I, moved 2.40 Å; less sure, for a rearranged joined cell)"], "bonding": "shortest distance across 2.27 Å (Ga–P, the film's atom first); contacts within 1.17 times their covalent radii and 0.7 Å of both atoms' shortest: Ga–P 0.8 per nm² at 2.27 Å, Ga–I 1.6 per nm² at 2.65–2.77 Å, P–Ca 3.9 per nm² at 2.85–3.08 Å, Ga–Ca 1.6 per nm² at 3.34–3.41 Å", "structure": {"cell_A": [[-2.145, 7.483, 0.0], [-15.012, -7.483, 0.0], [0.0, 0.0, 56.0]], "symbols": "I Ca Ca P P Ca Ca I I Ca Ca P P Ca Ca I I Ca Ca P P Ca Ca I I Ca Ca P P Ca Ca I I Ca Ca P P Ca Ca I I Ca Ca P P Ca Ca I I Ca Ca P P Ca Ca I I Ca Ca P P Ca Ca I I Ca Ca P P Ca Ca I I Ca Ca P P Ca Ca I Ga As Ga P Ga As Ga P Ga As Ga P Ga As Ga P Ga As Ga P Ga As Ga P Ga As Ga P Ga As Ga P Ga As Ga P Ga As Ga P Ga As Ga P Ga As Ga P Ga As Ga P Ga As Ga P Ga As Ga P Ga As Ga P Ga As Ga P Ga As Ga P Ga As Ga P Ga As Ga P Ga As Ga P Ga As Ga P Ga As Ga P Ga As Ga P Ga As Ga P Ga As Ga P Ga As Ga P Ga As Ga P Ga As Ga P Ga As Ga P Ga As Ga P Ga As Ga P Ga As Ga P Ga As Ga P Ga As Ga P Ga As Ga P", "substrate_atoms": 80, "positions_from_the_learned_potential_A": [[-6.46, 1.24, 7.06], [-4.44, 3.46, 8.17], [-8.43, 3.49, 8.15], [-2.15, 4.87, 8.89], [-6.43, 5.1, 9.02], [-6.49, -0.83, 9.8], [-2.09, -0.94, 9.95], [-4.27, 1.55, 10.76], [-8.6, 1.56, 10.76], [-2.13, 4.02, 11.6], [-6.45, 4.07, 11.65], [-6.45, -1.82, 12.57], [-4.27, 5.63, 12.61], [-4.29, -0.25, 13.57], [-2.14, 7.23, 13.57], [-2.14, 2.21, 14.41], [-6.43, 2.21, 14.41], [-6.43, -2.82, 15.26], [-4.29, 4.66, 15.26], [-4.29, -1.23, 16.25], [-2.14, 6.25, 16.25], [-2.14, 0.36, 17.23], [-6.43, 0.36, 17.23], [-8.58, 2.82, 18.08], [-4.29, 2.82, 18.08], [-6.43, 5.28, 18.92], [-2.14, 5.28, 18.92], [-2.12, -0.61, 19.97], [-6.42, -0.61, 19.91], [-8.61, 1.0, 20.85], [-4.29, 1.0, 20.95], [-6.46, 3.48, 21.9], [-2.1, 3.35, 21.87], [-4.41, 5.87, 22.63], [-6.5, -1.54, 22.65], [-2.05, 7.14, 23.76], [-4.27, 0.09, 23.63], [-6.62, 1.38, 24.62], [-2.11, 1.56, 24.66], [-7.61, -3.21, 25.18], [-12.89, -6.24, 7.06], [-10.88, -4.02, 8.17], [-14.86, -3.99, 8.15], [-8.59, -2.61, 8.89], [-12.86, -2.39, 9.02], [-15.06, -0.83, 9.8], [-10.66, -0.94, 9.95], [-12.85, 1.55, 10.76], [-15.03, -5.92, 10.76], [-8.56, -3.46, 11.6], [-12.88, -3.42, 11.65], [-15.03, -1.82, 12.57], [-10.71, -1.85, 12.61], [-12.87, -0.25, 13.57], [-8.58, -0.25, 13.57], [-10.72, 2.21, 14.41], [-12.87, -5.28, 14.41], [-15.01, -2.82, 15.26], [-10.72, -2.82, 15.26], [-12.87, -1.23, 16.25], [-8.58, -1.23, 16.25], [-10.72, 0.36, 17.23], [-15.01, 0.36, 17.23], [-15.01, -4.66, 18.08], [-10.72, -4.66, 18.08], [-12.87, -2.21, 18.92], [-8.58, -2.21, 18.92], [-10.72, -0.62, 19.87], [-15.05, -0.64, 19.9], [-14.94, -6.56, 21.0], [-12.89, 0.98, 20.82], [-12.81, -4.08, 21.42], [-8.66, -4.04, 21.56], [-10.75, -1.62, 22.59], [-14.87, -1.77, 22.53], [-8.7, 0.09, 23.46], [-12.94, -0.04, 23.4], [-14.53, 0.71, 25.48], [-10.89, 1.56, 24.26], [-13.73, -3.95, 24.88], [-12.86, -2.09, 48.2], [-8.1, -3.03, 48.94], [-9.32, -3.26, 46.8], [-11.16, -1.72, 46.65], [-12.48, -1.99, 44.69], [-7.97, -2.98, 44.75], [-9.33, -3.26, 42.76], [-11.16, -1.72, 42.75], [-12.46, -1.97, 40.79], [-7.94, -2.96, 40.79], [-9.33, -3.26, 38.82], [-11.16, -1.72, 38.82], [-12.46, -1.97, 36.85], [-7.94, -2.96, 36.85], [-9.33, -3.26, 34.88], [-11.16, -1.72, 34.88], [-12.46, -1.97, 32.91], [-7.94, -2.96, 32.91], [-9.36, -3.24, 30.97], [-11.19, -1.72, 30.92], [-12.5, -1.93, 28.9], [-7.92, -2.97, 29.03], [-9.51, -3.26, 27.24], [-11.26, -1.78, 26.81], [-3.21, 4.14, 48.2], [-13.47, -4.28, 48.94], [-14.68, -4.5, 46.8], [-1.51, 4.51, 46.65], [-2.83, 4.24, 44.69], [-13.33, -4.23, 44.75], [-14.69, -4.5, 42.76], [-1.51, 4.52, 42.75], [-2.81, 4.26, 40.79], [-13.3, -4.21, 40.79], [-14.69, -4.5, 38.82], [-1.51, 4.52, 38.82], [-2.81, 4.26, 36.85], [-13.3, -4.21, 36.85], [-14.69, -4.5, 34.88], [-1.51, 4.52, 34.88], [-2.81, 4.26, 32.91], [-13.3, -4.21, 32.91], [-14.68, -4.46, 30.93], [-1.5, 4.56, 30.92], [-2.81, 4.28, 28.96], [-13.33, -4.2, 28.93], [-15.01, -4.43, 27.16], [-2.05, 4.19, 26.73], [-8.57, 2.89, 48.2], [-3.82, 1.96, 48.94], [-5.03, 1.73, 46.8], [-6.87, 3.26, 46.65], [-8.19, 3.0, 44.69], [-3.68, 2.01, 44.75], [-5.04, 1.73, 42.76], [-6.87, 3.27, 42.75], [-8.17, 3.02, 40.79], [-3.65, 2.03, 40.79], [-5.04, 1.73, 38.82], [-6.87, 3.27, 38.82], [-8.17, 3.02, 36.85], [-3.65, 2.03, 36.85], [-5.04, 1.73, 34.88], [-6.87, 3.27, 34.88], [-8.17, 3.02, 32.91], [-3.65, 2.03, 32.91], [-5.09, 1.74, 31.03], [-6.89, 3.28, 30.95], [-8.14, 3.02, 28.95], [-3.54, 2.02, 29.21], [-5.2, 1.67, 27.62], [-6.8, 3.22, 26.94], [-11.79, -5.84, 48.2], [-9.18, 0.71, 48.94], [-10.39, 0.48, 46.8], [-12.23, 2.02, 46.65], [-13.55, 1.75, 44.69], [-9.05, 0.76, 44.75], [-10.4, 0.49, 42.76], [-12.23, 2.02, 42.75], [-13.53, 1.77, 40.79], [-9.01, 0.78, 40.79], [-10.4, 0.49, 38.82], [-12.23, 2.02, 38.82], [-13.53, 1.77, 36.85], [-9.01, 0.78, 36.85], [-10.4, 0.49, 34.88], [-12.23, 2.02, 34.88], [-13.53, 1.77, 32.91], [-9.01, 0.78, 32.91], [-10.44, 0.5, 30.98], [-12.27, 2.02, 30.93], [-13.59, 1.63, 28.97], [-8.97, 0.78, 29.03], [-10.66, 0.32, 27.43], [-12.27, 1.97, 26.95], [-2.14, 0.4, 48.2], [-14.54, -0.54, 48.94], [-15.75, -0.76, 46.8], [-0.44, 0.77, 46.65], [-1.75, 0.5, 44.69], [-14.41, -0.49, 44.75], [-15.76, -0.76, 42.76], [-0.44, 0.77, 42.75], [-1.73, 0.52, 40.79], [-14.37, -0.47, 40.79], [-15.76, -0.76, 38.82], [-0.44, 0.77, 38.82], [-1.73, 0.52, 36.85], [-14.37, -0.47, 36.85], [-15.76, -0.76, 34.88], [-0.44, 0.77, 34.88], [-1.73, 0.52, 32.91], [-14.37, -0.47, 32.91], [-15.65, -0.74, 30.82], [-0.36, 0.78, 31.01], [-1.66, 0.48, 29.12], [-14.5, -0.55, 28.65], [-2.15, 6.38, 25.91], [-0.75, 0.79, 27.04], [-7.5, -0.85, 48.2], [-4.89, 5.7, 48.94], [-6.1, 5.47, 46.8], [-5.8, -0.48, 46.65], [-7.11, -0.74, 44.69], [-4.76, 5.75, 44.75], [-6.11, 5.47, 42.76], [-5.8, -0.47, 42.75], [-7.09, -0.72, 40.79], [-4.72, 5.77, 40.79], [-6.11, 5.47, 38.82], [-5.8, -0.47, 38.82], [-7.09, -0.72, 36.85], [-4.72, 5.77, 36.85], [-6.11, 5.47, 34.88], [-5.8, -0.47, 34.88], [-7.09, -0.72, 32.91], [-4.72, 5.77, 32.91], [-6.13, 5.48, 30.98], [-5.81, -0.47, 30.97], [-7.07, -0.74, 29.0], [-4.73, 5.77, 29.02], [-4.25, -2.01, 27.33], [-5.9, -0.42, 26.95]], "relaxed_positions_A": [[-6.46, 1.24, 7.06], [-4.44, 3.46, 8.17], [-8.43, 3.49, 8.15], [-2.15, 4.87, 8.89], [-6.43, 5.1, 9.02], [-6.49, -0.83, 9.8], [-2.09, -0.94, 9.95], [-4.27, 1.55, 10.76], [-8.6, 1.56, 10.76], [-2.13, 4.02, 11.6], [-6.45, 4.07, 11.65], [-6.45, -1.82, 12.57], [-4.27, 5.63, 12.61], [-4.29, -0.25, 13.57], [-2.14, 7.23, 13.57], [-2.14, 2.21, 14.41], [-6.43, 2.21, 14.41], [-6.43, -2.82, 15.26], [-4.29, 4.66, 15.26], [-4.29, -1.23, 16.25], [-2.14, 6.25, 16.25], [-2.14, 0.36, 17.23], [-6.43, 0.36, 17.23], [-8.58, 2.82, 18.08], [-4.29, 2.82, 18.08], [-6.43, 5.28, 18.92], [-2.14, 5.28, 18.92], [-2.12, -0.61, 19.98], [-6.41, -0.61, 19.93], [-8.61, 1.0, 20.84], [-4.3, 0.98, 20.96], [-6.46, 3.47, 21.94], [-2.11, 3.35, 21.89], [-4.4, 5.86, 22.62], [-6.52, -1.53, 22.65], [-2.04, 7.14, 23.76], [-4.25, 0.07, 23.69], [-6.62, 1.39, 24.61], [-2.07, 1.55, 24.66], [-7.63, -3.2, 25.19], [-12.89, -6.24, 7.06], [-10.88, -4.02, 8.17], [-14.86, -3.99, 8.15], [-8.59, -2.61, 8.89], [-12.86, -2.39, 9.02], [-15.06, -0.83, 9.8], [-10.66, -0.94, 9.95], [-12.85, 1.55, 10.76], [-15.03, -5.92, 10.76], [-8.56, -3.46, 11.6], [-12.88, -3.42, 11.65], [-15.03, -1.82, 12.57], [-10.71, -1.85, 12.61], [-12.87, -0.25, 13.57], [-8.58, -0.25, 13.57], [-10.72, 2.21, 14.41], [-12.87, -5.28, 14.41], [-15.01, -2.82, 15.26], [-10.72, -2.82, 15.26], [-12.87, -1.23, 16.25], [-8.58, -1.23, 16.25], [-10.72, 0.36, 17.23], [-15.01, 0.36, 17.23], [-15.01, -4.66, 18.08], [-10.72, -4.66, 18.08], [-12.87, -2.21, 18.92], [-8.58, -2.21, 18.92], [-10.73, -0.62, 19.88], [-15.05, -0.65, 19.9], [-14.94, -6.56, 20.97], [-12.89, 0.96, 20.82], [-12.81, -4.08, 21.44], [-8.65, -4.04, 21.56], [-10.75, -1.61, 22.56], [-14.87, -1.77, 22.5], [-8.71, 0.1, 23.48], [-12.94, -0.05, 23.42], [-14.55, 0.72, 25.47], [-10.9, 1.57, 24.24], [-13.74, -3.93, 24.9], [-12.86, -2.1, 48.22], [-8.1, -3.04, 48.97], [-9.32, -3.26, 46.83], [-11.15, -1.73, 46.67], [-12.47, -2.0, 44.71], [-7.97, -2.99, 44.77], [-9.32, -3.26, 42.78], [-11.15, -1.73, 42.78], [-12.45, -1.98, 40.81], [-7.94, -2.97, 40.81], [-9.32, -3.26, 38.84], [-11.15, -1.73, 38.84], [-12.45, -1.98, 36.87], [-7.94, -2.97, 36.87], [-9.32, -3.26, 34.91], [-11.15, -1.73, 34.9], [-12.45, -1.98, 32.94], [-7.94, -2.97, 32.94], [-9.35, -3.25, 30.98], [-11.19, -1.72, 30.93], [-12.49, -1.92, 28.91], [-7.92, -2.97, 29.03], [-9.51, -3.26, 27.24], [-11.27, -1.79, 26.84], [-3.21, 4.13, 48.22], [-13.46, -4.29, 48.97], [-14.68, -4.51, 46.83], [-1.5, 4.5, 46.67], [-2.82, 4.24, 44.71], [-13.33, -4.24, 44.77], [-14.68, -4.51, 42.78], [-1.5, 4.51, 42.78], [-2.8, 4.26, 40.81], [-13.3, -4.21, 40.81], [-14.68, -4.51, 38.84], [-1.5, 4.51, 38.84], [-2.8, 4.26, 36.87], [-13.3, -4.21, 36.87], [-14.68, -4.51, 34.91], [-1.5, 4.51, 34.9], [-2.8, 4.26, 32.94], [-13.3, -4.21, 32.94], [-14.68, -4.47, 30.94], [-1.5, 4.56, 30.95], [-2.8, 4.29, 28.97], [-13.33, -4.2, 28.93], [-15.0, -4.43, 27.17], [-2.04, 4.2, 26.75], [-8.57, 2.89, 48.22], [-3.81, 1.95, 48.97], [-5.03, 1.72, 46.83], [-6.87, 3.26, 46.67], [-8.18, 2.99, 44.71], [-3.68, 2.0, 44.77], [-5.03, 1.72, 42.78], [-6.86, 3.26, 42.78], [-8.16, 3.01, 40.81], [-3.65, 2.02, 40.81], [-5.03, 1.72, 38.84], [-6.86, 3.26, 38.84], [-8.16, 3.01, 36.87], [-3.65, 2.02, 36.87], [-5.03, 1.72, 34.91], [-6.86, 3.26, 34.9], [-8.16, 3.01, 32.94], [-3.65, 2.02, 32.94], [-5.09, 1.74, 31.04], [-6.89, 3.28, 30.96], [-8.13, 3.02, 28.94], [-3.53, 2.03, 29.22], [-5.17, 1.68, 27.61], [-6.8, 3.23, 26.94], [-11.78, -5.84, 48.22], [-9.17, 0.7, 48.97], [-10.39, 0.48, 46.83], [-12.23, 2.01, 46.67], [-13.54, 1.74, 44.71], [-9.04, 0.75, 44.77], [-10.39, 0.48, 42.78], [-12.23, 2.01, 42.78], [-13.52, 1.76, 40.81], [-9.01, 0.77, 40.81], [-10.39, 0.48, 38.84], [-12.23, 2.01, 38.84], [-13.52, 1.76, 36.87], [-9.01, 0.77, 36.87], [-10.39, 0.48, 34.91], [-12.23, 2.01, 34.9], [-13.52, 1.76, 32.94], [-9.01, 0.77, 32.94], [-10.44, 0.49, 30.99], [-12.28, 2.02, 30.94], [-13.59, 1.61, 28.97], [-8.98, 0.78, 29.03], [-10.65, 0.32, 27.4], [-12.28, 1.97, 26.97], [-2.13, 0.39, 48.22], [-14.53, -0.54, 48.97], [-15.75, -0.77, 46.83], [-0.43, 0.76, 46.67], [-1.75, 0.5, 44.71], [-14.4, -0.49, 44.77], [-15.75, -0.77, 42.78], [-0.43, 0.77, 42.78], [-1.73, 0.52, 40.81], [-14.37, -0.47, 40.81], [-15.75, -0.77, 38.84], [-0.43, 0.77, 38.84], [-1.73, 0.52, 36.87], [-14.37, -0.47, 36.87], [-15.75, -0.77, 34.91], [-0.43, 0.77, 34.9], [-1.73, 0.52, 32.94], [-14.37, -0.47, 32.94], [-15.64, -0.74, 30.85], [-0.35, 0.77, 31.03], [-1.66, 0.48, 29.13], [-14.52, -0.58, 28.67], [-2.15, 6.38, 25.9], [-0.72, 0.79, 27.05], [-7.49, -0.85, 48.22], [-4.88, 5.69, 48.97], [-6.1, 5.47, 46.83], [-5.79, -0.48, 46.67], [-7.11, -0.75, 44.71], [-4.75, 5.74, 44.77], [-6.1, 5.47, 42.78], [-5.79, -0.48, 42.78], [-7.09, -0.73, 40.81], [-4.72, 5.76, 40.81], [-6.1, 5.47, 38.84], [-5.79, -0.48, 38.84], [-7.09, -0.73, 36.87], [-4.72, 5.76, 36.87], [-6.1, 5.47, 34.91], [-5.79, -0.48, 34.9], [-7.09, -0.73, 32.94], [-4.72, 5.76, 32.94], [-6.13, 5.49, 31.0], [-5.81, -0.47, 30.99], [-7.08, -0.73, 29.0], [-4.73, 5.77, 29.03], [-4.24, -1.98, 27.31], [-5.92, -0.4, 26.95]], "largest_force_eV_per_A": 0.057}, "notes_on_the_results": {"warnings": ["Ca₂PI's bare levels, and so the dipole, are those of its partly filled plane, and may be far from a real surface's. So may the line-up, where the crystals hardly bond.", "The joined cell has rearranged, moving an atom of I in Ca₂PI by 1.5 Å and an atom of Ga in Ga₂AsP by 1.8 Å, and another search could end elsewhere."]}, "run_times": ["structure search with the learned potential PET-MAD and D3 (224 atoms): 538 s on 16 vCPUs (AMD EPYC).", "r²SCAN+rVV10 potentials and edges of a bulk crystal in our DFT code, 2 runs (4 atoms): 6 to 7 s each on 16 vCPUs (AMD EPYC, Intel Xeon).", "HSE06 band edges of a bulk crystal in our DFT code, 2 runs (4 atoms): 6 to 7 s each on 16 vCPUs (AMD EPYC).", "r²SCAN+rVV10 relaxation of a slab in our DFT code, 5 runs (80 to 224 atoms): 103 to 1,199 s each on 16 vCPUs (Intel Xeon).", "r²SCAN+rVV10 single point of a slab in our DFT code, 2 runs (224 atoms): 272 to 505 s each on 60 vCPUs (Intel Xeon).", "r²SCAN+rVV10 single point of a slab in our DFT code, 3 runs (80 to 144 atoms): 142 to 699 s each on 16 vCPUs (Intel Xeon)."]}